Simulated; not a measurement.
{"material": "R-3c Al₆Ge₅(11-20) on Fd-3m Si(111)", "family": "junctions of semiconductors and insulators", "design": {"substrate": "Si", "film": "Al6Ge5", "fit": 1}, "method": "One abrupt interface between two stoichiometric slabs in vacuum, at 0 K, with the film strained to the substrate. Indices are on the axes of each space group's standard setting. Each crystal was relaxed beforehand in r²SCAN+rVV10 in VASP. The learned potential PET-MAD ranked its faces and endings, and with D3 chose the arrangement, and but for magnetic metals and some other magnets set the film's thinning and inner displacements and each slab's far face, which DFT holds as they are. r²SCAN+rVV10 in our DFT code (PAW, 480 eV, dipole correction) relaxed up to 6 Å on each side of the interface, and the same atoms of each slab alone, for up to three pairs of endings. The values are those of the pair with the highest work of separation less the cost of its two cuts, which is the potential's less what the bare slabs gain in DFT. A bare slab of diamond, Si, Ge or SiC is then run again, as a single point, from parallel and opposed spins on its atoms that lack a fourth neighbour. If that lowers it by over 0.02 J/m², the joined cell is run from the same start. Where the other side then takes up moments, its bare slab is run from those. A cell that spin lowers by over 0.005 J/m², and leaves with a force of over 0.3 eV/Å, is relaxed again with it, and each cell's lowest state counts. That is done for the first pair of endings, and for any other that trails it by less than the first's bare slabs gain plus 0.15 J/m², and their ranking then counts each joined cell's gain too. Band edges are those of the unstrained bulk crystals in HSE06, plus any spin–orbit shift, lined up by the atoms' potentials in each slab's middle, and followed to the interface along any field there. The spin–orbit shifts of Al₆Ge₅ are from r²SCAN in VASP.", "check_against_measurements": {"summary": "The valence offsets were compared with published measurements on 103 pairs, whatever face was measured, and the conduction offsets on 40, many of them derived from measured gaps. They were 0.91 and 0.93 eV off (root mean square). Half of the valence offsets were within 0.38 eV, but 19 missed by over 1 eV, and the worst by 3.9 eV. Sorted afterwards, those with a face that is said to be made neutral by a partly filled plane, or with a warning of a field, did no better than predicting no change, and those with a gap of over 6 eV were about 1.2 eV off. The work and the dipole are unchecked. About a fifth of the library was added after this comparison: most of its magnets, ordered alloys and semimetals, every crystal of over 24 atoms, and those with Pr, Nd or a noble gas.", "properties": {"valence offset": {"bar": "missed, with a mean error in a change of 0.92 eV, against a bar of 0.35 and 1.76 for predicting no change", "least_change_taken_as_resolved": "0.95 eV"}, "conduction offset": {"bar": "missed, with a mean error in a change of 0.70 eV, against a bar of 0.35 and 1.42 for predicting no change", "least_change_taken_as_resolved": "0.95 eV"}}}, "known_limit": "Our DFT code often warns that a k-mesh, which is shifted off Γ, lacks the crystal's symmetry. For 107 bulk crystals with that warning, the HSE06 gaps were within 0.1 eV of VASP's. Its effect on the slabs is untested.", "warnings": ["Nothing tests how far the two crystals would react in time, or whether this interface could be grown. Other faces, endings or oxygen contents can give very different values."], "caution": "Some of these results are doubtful; see the notes after them.", "substrate": {"formula": "Si", "space_group": "Fd-3m", "lattice_lengths_A": [5.431, 5.431, 5.431], "face": "(111)", "cells_in_the_ending": 1, "outer_planes_before_relaxing": "Si, Si at 0.8 Å", "hse06_gap_eV": 1.12, "r2scan_rvv10_gap_without_spin_orbit_coupling_eV": 0.72, "spin_orbit_coupling_included": false, "bare_ionisation_energy_eV": 5.17, "bare_electron_affinity_eV": 4.05}, "film": {"formula": "Al6Ge5", "space_group": "R-3c", "lattice_lengths_A": [11.421, 11.421, 11.629], "face": "(11-20)", "cells_in_the_ending": 1, "outer_planes_before_relaxing": "Al₂Ge₂, Al₂Ge at 0.5 Å, Al₂ at 1.8 Å, Ge₄ at 2.3 Å", "on_the_relaxed_bare_face": "each element's outermost atom lies at a depth of 0.0 Å for Ge and 0.4 Å for Al", "note": "The lattice lengths are the unstrained crystal's, and the bare levels the strained film's.", "hse06_gap_eV": 0.79, "r2scan_rvv10_gap_without_spin_orbit_coupling_eV": 0.7, "spin_orbit_coupling_included": true, "bare_ionisation_energy_eV": 4.62, "bare_electron_affinity_eV": 3.83}, "fit": "1 cell of Al₆Ge₅(11-20) on 6 of Si(111), with [1-10-1] along [10-1], in 76.6 Å² and 190 atoms; the film is strained by +0.9% and −0.9% in the plane and +0.1% along its normal", "values": {"valence_offset_eV": 0.28, "conduction_offset_eV": -0.04, "work_of_separation_J_per_m2": 2.19, "shortest_distance_across_A": 2.37, "interface_dipole_eV": -0.26, "alignment": "between types I and II, as the two conduction edges are nearly level"}, "standard_errors": {}, "definitions": {"valence_offset_eV": "The film's valence edge less the substrate's.", "conduction_offset_eV": "The film's conduction edge less the substrate's.", "work_of_separation_J_per_m2": "The energy to part the interface into two relaxed slabs, with the film still strained.", "shortest_distance_across_A": "The shortest distance between an atom of the substrate and one of the film.", "interface_dipole_eV": "How far joining raises the film's levels against the substrate's, from where a common vacuum level puts them."}, "search": ["the learned potential PET-MAD, with D3's dispersion, relaxed 30 placings of 2 pairs of endings, and has a work of separation of 2.23 J/m² for this one", "Si ends, before relaxing and in one cell of its face, in Si, Si at 0.8 Å", "Al₆Ge₅ ends, before relaxing and in one cell of its face, in Al₂Ge₂, Al₂Ge at 0.5 Å, Al₂ at 1.8 Å, Ge₄ at 2.3 Å", "the far face of Si, away from the interface, is capped with hydrogen, which the count of atoms includes"], "other_endings": ["in the same DFT with Al₆Ge₅ ending in Ge₂, Al₂ at 0.5 Å, Al₂Ge₃ at 1.9 Å, Al₂ at 2.3 Å (the cut goes through a plane of Ge₄, and leaves it partly filled, with Ge₂), which ranks 0.29 J/m² behind: valence offset +0.30 eV, conduction offset −0.03 eV, dipole −0.18 eV and work of separation 1.83 J/m², with a bare ionisation energy of 4.68 eV for Al₆Ge₅ and Ge–Si nearest across (its joined cell's furthest atom, of Al, moved 1.33 Å; less sure, for a field in a slab, next to no gap in the joined cell, states deep in a bare slab's gap, a rearranged joined cell and a bare slab that isn't fully reconstructed)"], "bonding": "shortest distance across 2.37 Å (Ge–Si, the film's atom first); contacts within 1.17 times their covalent radii and 0.7 Å of both atoms' shortest: Ge–Si 3.9 per nm² at 2.37–2.41 Å, Al–Si 3.9 per nm² at 2.46–2.68 Å", "structure": {"cell_A": [[-7.681, 0.0, 0.0], [1.92, -9.977, 0.0], [0.0, 0.0, 61.44]], "symbols": "Si Si Si Si Si Si Si Si Si Si Si Si Si Si Si Si H Si Si Si Si Si Si Si Si Si Si Si Si Si Si Si Si H Si Si Si Si Si Si Si Si Si Si Si Si Si Si Si Si H Si Si Si Si Si Si Si Si Si Si Si Si Si Si Si Si H Si Si Si Si Si Si Si Si Si Si Si Si Si Si Si Si H Si Si Si Si Si Si Si Si Si Si Si Si Si Si Si Si H Al Al Ge Ge Al Al Ge Al Al Ge Ge Ge Ge Al Al Ge Al Al Ge Ge Al Al Al Al Ge Ge Al Al Ge Al Al Ge Ge Ge Ge Al Al Ge Al Al Ge Ge Al Al Al Al Ge Ge Al Al Ge Al Al Ge Ge Ge Ge Al Al Ge Al Al Ge Ge Al Al Al Al Ge Ge Al Al Ge Al Al Ge Ge Ge Ge Al Al Ge Al Al Ge Ge Al Al", "substrate_atoms": 102, "positions_from_the_learned_potential_A": [[-3.83, -6.65, 8.46], [-1.91, -5.54, 9.21], [-1.91, -5.54, 11.56], [-3.83, -4.43, 12.34], [-3.84, -4.43, 14.69], [-3.84, -6.65, 15.47], [-3.84, -6.65, 17.82], [-1.92, -5.54, 18.61], [-1.92, -5.54, 20.96], [-3.84, -4.43, 21.74], [-3.84, -4.43, 24.09], [-3.84, -6.65, 24.88], [-3.84, -6.65, 27.22], [-1.94, -5.53, 28.03], [-1.97, -5.52, 30.4], [-3.96, -4.51, 31.29], [-3.83, -6.65, 6.96], [-5.75, -3.32, 8.46], [-3.83, -2.21, 9.21], [-3.83, -2.21, 11.56], [-5.75, -1.11, 12.34], [-5.76, -1.11, 14.69], [-5.76, -3.33, 15.47], [-5.76, -3.33, 17.82], [-3.84, -2.22, 18.61], [-3.84, -2.22, 20.96], [-5.76, -1.11, 21.74], [-5.76, -1.11, 24.09], [-5.76, -3.33, 24.88], [-5.73, -3.32, 27.23], [-3.81, -2.23, 28.08], [-3.77, -2.23, 30.48], [-5.75, -1.08, 31.07], [-5.75, -3.32, 6.96], [0.01, -6.65, 8.46], [-5.75, -5.54, 9.21], [-5.75, -5.54, 11.56], [0.01, -4.43, 12.34], [-0.0, -4.43, 14.69], [0.0, -6.65, 15.47], [0.0, -6.65, 17.82], [-5.76, -5.54, 18.61], [-5.76, -5.54, 20.96], [0.0, -4.43, 21.74], [0.0, -4.43, 24.09], [0.0, -6.65, 24.88], [-0.03, -6.66, 27.23], [-5.78, -5.55, 27.97], [-5.81, -5.57, 30.3], [-0.01, -4.42, 31.09], [0.01, -6.65, 6.96], [-1.91, -3.32, 8.46], [0.01, -2.21, 9.21], [0.01, -2.21, 11.56], [-1.91, -1.11, 12.34], [-1.92, -1.11, 14.69], [-1.92, -3.33, 15.47], [-1.92, -3.33, 17.82], [-0.0, -2.22, 18.61], [-0.0, -2.22, 20.96], [-1.92, -1.11, 21.74], [-1.92, -1.11, 24.09], [-1.92, -3.33, 24.88], [-1.92, -3.32, 27.22], [0.01, -2.22, 27.95], [0.02, -2.21, 30.27], [-1.81, -1.12, 31.26], [-1.91, -3.32, 6.96], [-1.91, -9.97, 8.46], [0.01, -8.87, 9.21], [0.01, -8.87, 11.56], [-1.91, -7.76, 12.34], [-1.92, -7.76, 14.69], [-3.84, -0.0, 15.47], [-3.84, -0.0, 17.82], [-0.0, -8.87, 18.61], [-0.0, -8.87, 20.96], [-1.92, -7.76, 21.74], [-1.92, -7.76, 24.09], [-3.84, -0.0, 24.88], [-3.86, -0.02, 27.24], [-0.02, -8.89, 27.99], [-0.02, -8.92, 30.33], [-1.92, -7.76, 31.13], [-1.91, -9.97, 6.96], [-5.75, -9.97, 8.46], [-3.83, -8.87, 9.21], [-3.83, -8.87, 11.56], [-5.75, -7.76, 12.34], [-5.76, -7.76, 14.69], [-7.68, -0.0, 15.47], [-7.68, -0.0, 17.82], [-3.84, -8.87, 18.61], [-3.84, -8.87, 20.96], [-5.76, -7.76, 21.74], [-5.76, -7.76, 24.09], [-7.68, -0.0, 24.88], [1.92, -9.97, 27.22], [-3.85, -8.86, 28.03], [-3.88, -8.82, 30.4], [-5.85, -7.74, 31.16], [-5.75, -9.97, 6.96], [-0.01, -6.26, 54.38], [-3.86, -9.36, 54.41], [-3.78, -4.12, 54.48], [-2.01, -1.53, 54.46], [-1.3, -4.01, 54.43], [-4.49, -1.64, 54.42], [-5.78, -7.82, 54.16], [-5.3, -5.62, 52.96], [-0.48, -0.05, 52.95], [-2.54, -8.88, 52.33], [-6.23, -1.69, 52.54], [-1.32, -6.76, 52.31], [0.45, -3.99, 52.53], [-2.91, -4.85, 52.06], [-2.87, -0.8, 52.04], [-2.9, -2.83, 50.57], [0.46, -7.04, 50.59], [-4.32, -8.6, 50.6], [-4.91, -6.05, 50.45], [1.04, -9.59, 50.44], [-0.61, -4.09, 50.2], [-5.19, -1.58, 50.21], [-1.3, -1.63, 49.01], [-4.49, -4.04, 49.01], [-2.75, -9.56, 48.72], [-1.12, -6.09, 48.71], [-0.4, -8.61, 48.51], [-3.47, -7.03, 48.52], [-6.74, -2.83, 48.43], [-6.55, -0.62, 47.21], [0.76, -5.04, 47.2], [-3.52, -3.91, 46.72], [-5.16, -6.75, 46.71], [-2.28, -1.76, 46.71], [1.29, -8.9, 46.71], [-4.04, -0.05, 46.23], [-1.76, -5.61, 46.22], [-1.94, -7.82, 44.99], [-0.59, -2.05, 44.91], [-5.21, -3.62, 44.91], [-5.93, -1.09, 44.73], [0.13, -4.58, 44.71], [0.31, -9.04, 44.42], [-4.19, -6.61, 44.42], [-0.34, -6.62, 43.29], [-3.53, -9.03, 43.29], [-3.71, -4.57, 43.0], [-2.08, -1.1, 42.99], [-1.36, -3.62, 42.8], [-4.43, -2.04, 42.8], [-5.78, -7.82, 42.72], [-5.59, -5.61, 41.49], [-0.2, -0.06, 41.48], [-2.56, -8.9, 41.0], [-6.12, -1.76, 41.0], [-1.32, -6.75, 41.0], [0.33, -3.91, 40.99], [-3.08, -5.04, 40.51], [-2.72, -0.62, 40.5], [-2.9, -2.83, 39.27], [0.37, -7.04, 39.19], [-4.25, -8.61, 39.2], [-4.97, -6.08, 39.01], [1.09, -9.56, 38.99], [-0.65, -4.05, 38.7], [-5.15, -1.62, 38.7], [-1.33, -1.62, 37.58], [-4.48, -4.06, 37.61], [-2.75, -9.54, 37.28], [-1.08, -6.07, 37.22], [-0.43, -8.61, 37.11], [-3.42, -7.02, 37.13], [-6.73, -2.83, 37.04], [-6.51, -0.65, 35.81], [-6.69, -4.92, 35.65], [-3.42, -3.93, 35.36], [-5.19, -6.84, 35.34], [-2.43, -1.64, 35.36], [1.23, -9.11, 35.32], [-2.17, -9.87, 34.7], [-1.47, -5.46, 34.78], [-1.7, -7.68, 33.53], [-0.8, -1.46, 33.52], [-5.1, -3.57, 33.56], [-5.86, -1.23, 33.42], [0.05, -3.94, 33.43], [0.87, -7.59, 33.41], [-3.75, -5.97, 33.49]], "relaxed_positions_A": [[-3.83, -6.65, 8.46], [-1.91, -5.54, 9.21], [-1.91, -5.54, 11.56], [-3.83, -4.43, 12.34], [-3.84, -4.43, 14.69], [-3.84, -6.65, 15.47], [-3.84, -6.65, 17.82], [-1.92, -5.54, 18.61], [-1.92, -5.54, 20.96], [-3.84, -4.43, 21.74], [-3.84, -4.43, 24.09], [-3.84, -6.65, 24.88], [-3.84, -6.65, 27.22], [-1.94, -5.53, 28.04], [-1.96, -5.54, 30.41], [-3.96, -4.52, 31.3], [-3.83, -6.65, 6.96], [-5.75, -3.32, 8.46], [-3.83, -2.21, 9.21], [-3.83, -2.21, 11.56], [-5.75, -1.11, 12.34], [-5.76, -1.11, 14.69], [-5.76, -3.33, 15.47], [-5.76, -3.33, 17.82], [-3.84, -2.22, 18.61], [-3.84, -2.22, 20.96], [-5.76, -1.11, 21.74], [-5.76, -1.11, 24.09], [-5.76, -3.33, 24.88], [-5.73, -3.33, 27.23], [-3.82, -2.24, 28.1], [-3.78, -2.23, 30.5], [-5.76, -1.08, 31.07], [-5.75, -3.32, 6.96], [0.01, -6.65, 8.46], [-5.75, -5.54, 9.21], [-5.75, -5.54, 11.56], [0.01, -4.43, 12.34], [0.0, -4.43, 14.69], [0.0, -6.65, 15.47], [0.0, -6.65, 17.82], [-5.76, -5.54, 18.61], [-5.76, -5.54, 20.96], [0.0, -4.43, 21.74], [0.0, -4.43, 24.09], [0.0, -6.65, 24.88], [-0.02, -6.66, 27.24], [-5.77, -5.55, 27.97], [-5.8, -5.58, 30.3], [0.01, -4.44, 31.1], [0.01, -6.65, 6.96], [-1.91, -3.32, 8.46], [0.01, -2.21, 9.21], [0.01, -2.21, 11.56], [-1.91, -1.11, 12.34], [-1.92, -1.11, 14.69], [-1.92, -3.33, 15.47], [-1.92, -3.33, 17.82], [0.0, -2.22, 18.61], [0.0, -2.22, 20.96], [-1.92, -1.11, 21.74], [-1.92, -1.11, 24.09], [-1.92, -3.33, 24.88], [-1.92, -3.32, 27.23], [0.02, -2.22, 27.96], [0.01, -2.22, 30.29], [-1.82, -1.12, 31.29], [-1.91, -3.32, 6.96], [-1.91, -9.97, 8.46], [0.01, -8.87, 9.21], [0.01, -8.87, 11.56], [-1.91, -7.76, 12.34], [-1.92, -7.76, 14.69], [-3.84, 0.0, 15.47], [-3.84, 0.0, 17.82], [0.0, -8.87, 18.61], [0.0, -8.87, 20.96], [-1.92, -7.76, 21.74], [-1.92, -7.76, 24.09], [-3.84, 0.0, 24.88], [-3.86, -0.03, 27.25], [-0.02, -8.89, 28.0], [-0.01, -8.93, 30.35], [-1.91, -7.77, 31.14], [-1.91, -9.97, 6.96], [-5.75, -9.97, 8.46], [-3.83, -8.87, 9.21], [-3.83, -8.87, 11.56], [-5.75, -7.76, 12.34], [-5.76, -7.76, 14.69], [-7.68, 0.0, 15.47], [-7.68, 0.0, 17.82], [-3.84, -8.87, 18.61], [-3.84, -8.87, 20.96], [-5.76, -7.76, 21.74], [-5.76, -7.76, 24.09], [-7.68, 0.0, 24.88], [1.92, -9.97, 27.22], [-3.85, -8.85, 28.03], [-3.88, -8.83, 30.4], [-5.84, -7.75, 31.17], [-5.75, -9.97, 6.96], [-0.01, -6.22, 54.44], [-3.85, -9.32, 54.47], [-3.78, -4.08, 54.54], [-2.01, -1.5, 54.52], [-1.3, -3.97, 54.49], [-4.49, -1.6, 54.48], [-5.77, -7.78, 54.22], [-5.3, -5.58, 53.02], [-0.48, -0.01, 53.01], [-2.54, -8.84, 52.39], [-6.23, -1.65, 52.59], [-1.32, -6.73, 52.37], [0.45, -3.95, 52.59], [-2.91, -4.81, 52.12], [-2.87, -0.76, 52.1], [-2.9, -2.8, 50.63], [0.46, -7.0, 50.65], [-4.32, -8.56, 50.66], [-4.9, -6.01, 50.51], [1.04, -9.56, 50.5], [-0.61, -4.05, 50.26], [-5.18, -1.55, 50.26], [-1.3, -1.59, 49.06], [-4.49, -4.0, 49.07], [-2.75, -9.52, 48.77], [-1.12, -6.05, 48.76], [-0.4, -8.58, 48.57], [-3.47, -6.99, 48.58], [-6.74, -2.8, 48.49], [-6.55, -0.58, 47.27], [0.76, -5.01, 47.26], [-3.52, -3.88, 46.78], [-5.16, -6.71, 46.77], [-2.28, -1.72, 46.77], [1.29, -8.86, 46.77], [-4.03, -0.02, 46.29], [-1.76, -5.57, 46.28], [-1.94, -7.79, 45.05], [-0.58, -2.01, 44.97], [-5.21, -3.58, 44.97], [-5.92, -1.06, 44.78], [0.13, -4.54, 44.77], [0.31, -9.0, 44.48], [-4.19, -6.57, 44.48], [-0.34, -6.58, 43.35], [-3.53, -8.99, 43.35], [-3.71, -4.53, 43.06], [-2.08, -1.06, 43.05], [-1.36, -3.59, 42.85], [-4.43, -2.0, 42.86], [-5.78, -7.79, 42.78], [-5.59, -5.57, 41.55], [-0.2, -0.02, 41.54], [-2.56, -8.86, 41.06], [-6.12, -1.72, 41.06], [-1.32, -6.71, 41.06], [0.33, -3.88, 41.05], [-3.07, -5.0, 40.57], [-2.72, -0.59, 40.56], [-2.9, -2.8, 39.33], [0.38, -7.0, 39.25], [-4.25, -8.57, 39.26], [-4.96, -6.04, 39.07], [1.09, -9.53, 39.05], [-0.65, -4.01, 38.76], [-5.15, -1.58, 38.76], [-1.34, -1.58, 37.63], [-4.48, -4.03, 37.65], [-2.76, -9.52, 37.31], [-1.07, -6.03, 37.28], [-0.43, -8.56, 37.19], [-3.42, -7.0, 37.2], [-6.74, -2.77, 37.12], [-6.54, -0.62, 35.82], [-6.66, -4.83, 35.68], [-3.41, -3.92, 35.38], [-5.21, -6.8, 35.43], [-2.39, -1.64, 35.37], [1.23, -9.02, 35.4], [-2.13, -9.85, 34.75], [-1.43, -5.48, 34.82], [-1.72, -7.67, 33.55], [-0.75, -1.53, 33.54], [-5.11, -3.48, 33.58], [-5.82, -1.13, 33.44], [0.05, -3.99, 33.45], [0.88, -7.63, 33.43], [-3.78, -5.93, 33.57]], "largest_force_eV_per_A": 0.025}, "spins_of_the_dangling_bonds": ["from a start with opposed spins, and in our DFT code's spheres, the 6 atoms with dangling bonds on Si's joining face keep 0.23 µB, of both signs, when it's bare, and next to none in the joined cell", "spin on the dangling bonds of its joining face lowers Si's bare slab by 0.21 J/m², once it's relaxed again", "starting the dangling bonds with spin lowers the joined cell by next to nothing"], "notes_on_the_results": {"warnings": ["Alone, the slab of Si isn't fully reconstructed, and only its spins keep states out of the depths of its gap. Its bare levels, the dipole and the work may therefore be far from a real surface's, and so may the line-up where the crystals hardly bond.", "The slab of Al₆Ge₅ carries a field, by which its levels are put 0.16 eV lower at the interface than in its middle. The values are less sure for that.", "Alone, the slab of Al₆Ge₅ has states deep in its gap, as a face that isn't fully reconstructed does. Its bare levels, the dipole and the work may therefore be far from a real surface's, and so may the line-up where the crystals hardly bond.", "The joined cell has next to no gap in r²SCAN, so the offsets depend on how the states there are filled.", "The joined cell has rearranged, moving an atom of Al in Al₆Ge₅ by 1.5 Å, and another search could end elsewhere.", "Alone, the slab of Al₆Ge₅ has rearranged, moving an atom of Al by 1.7 Å. Its bare levels are that slab's, and the work is measured against it.", "The dangling bonds' spins were started only in the collinear ways that the method names, on structures that were found without them. r²SCAN often favours magnetism too much, and the real face may have none."]}, "run_times": ["structure search with the learned potential PET-MAD and D3 (190 atoms): 348 s on 16 vCPUs (Intel Xeon).", "r²SCAN+rVV10 potentials and edges of a bulk crystal in our DFT code, 2 runs (2 to 22 atoms): 5 to 7 s each on 16 vCPUs (AMD EPYC, Intel Xeon).", "HSE06 band edges of a bulk crystal in our DFT code (2 atoms): 6 s on 16 vCPUs (Intel Xeon).", "HSE06 band edges of a bulk crystal in our DFT code (22 atoms): 8 s on 60 vCPUs (AMD EPYC).", "r²SCAN+rVV10 relaxation of a slab in our DFT code, 5 runs (88 to 190 atoms): 69 to 323 s each on 16 vCPUs (AMD EPYC).", "r²SCAN+rVV10 single point of a slab in our DFT code, 5 runs (88 to 190 atoms): 44 to 234 s each on 16 vCPUs (AMD EPYC, Intel Xeon).", "r²SCAN+rVV10 single point of a slab, from further starts of its spins, in our DFT code, 5 runs (88 to 190 atoms): 139 to 727 s each on 16 vCPUs (AMD EPYC, Intel Xeon).", "r²SCAN+rVV10 relaxation of a slab, from further starts of its spins, in our DFT code (102 atoms): 163 s on 16 vCPUs (Intel Xeon).", "r²SCAN+rVV10 single point of a slab, from further starts of its spins, in our DFT code (190 atoms): 437 s on 60 vCPUs (AMD EPYC).", "HSE06 band edges of Si, at listed points and over the zone, in our DFT code (2 atoms): 7 s on 16 vCPUs (AMD EPYC).", "HSE06 band edges of Al₆Ge₅, at listed points and over the zone, in our DFT code (22 atoms): 22 s on 16 vCPUs (AMD EPYC)."]}